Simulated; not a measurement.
{"film": "amorphous In–Zn oxide (In:Zn = 1:5)", "defect": "one added F", "series": "Added F atoms in amorphous In–Zn oxide (In:Zn = 1:5), from site to site", "method": "Plane-wave PAW DFT in our DFT code, at the one k-point (¼, ¼, ¼) and at the film's own fixed lattice. r²SCAN found the structures, with the middle of a smooth cutoff at 330 eV in the searches and then at 540 eV. HSE06, DD-PBE0 and HISS are single points at those structures, at 510 eV. DD-PBE0 has 1/ε∞ = 0.253 of exact exchange, by the film's calculated ε∞, and HISS is a double range-separated hybrid. An even number of electrons was relaxed without spin, and then tested for a lower magnetic state in r²SCAN, but not in the hybrids. \"HSE06, relaxed\" is no single point, but has each structure converged again in HSE06. At each charge DFT relaxed starting structures about the site. Where a first round of those gave a form of the wanted sort, with an even number of electrons, a learned potential proposed more. The lowest form of that sort was taken, which needn't be the lowest in the cell. Where hops were searched, it then settled, step by step, into any lower minimum that it reaches with its charge kept, either over less than 0.2 eV or, if that minimum is no hop away, by a way no higher than its lowest hop. The film wasn't annealed about it. Only the ion F⁻ was searched, between the film's atoms or in the place of an O that it pushes out. The first starts lay within about 3.5 Å of the chosen O, and were followed wherever they relaxed to. A hop moves the defect by over 1.5 Å, or changes which anions are bonded to each other. It keeps its charge all the way, and in r²SCAN has a barrier back of at least 0.15 eV. Ways on which the charge leaves for a band weren't aimed at, and don't count. A move of under 2.5 Å counts only if the ion both loses a metal and gains one. Changing places with an O was hardly searched. A hop may only cross the void that it's in, and leaving that can take several times as much, so the lowest doesn't show how mobile it is. A hop's barrier is r²SCAN's highest saddle over the start, with no zero-point energy or correction for images. Where it has several, those within 0.1 eV of that one were tested too, and some lower ones, as where its prefactor is large. Its rate adds the waiting time over any of them that lengthens the wait by a quarter or more in some method. An untested one may still be the slowest. A rate is along that one way, and counts no time in any minimum but the start. A hop's end may fall further. A single hop may be undone, so these aren't the activation energies of diffusion. Climbing-image nudged elastic bands (NEBs) ran towards the likeliest neighbouring minima. A saddle was sought at each hump, and any that converged was relaxed down both sides, until saddles, or NEBs with no hump, joined the two ends, or a few rounds had run. The lowest hops found are given, with each sort of end in turn. Rates are from harmonic transition-state theory with quantum modes and no thermal expansion, times Skodje and Truhlar's tunnelling factor for a parabolic barrier. A prefactor is one saddle's rate divided by exp(−barrier/kT), so it includes the zero-point energy, which the barrier leaves out. Every method's rate has r²SCAN's prefactor, in which any other mode within 15 cm⁻¹ of zero counts as 15. The modes are the whole cell's, at the lower cutoff. Structures and charges are r²SCAN's. A way that was still unjoined after a few rounds of NEBs was dropped, unless those put it under every joined hop, in which case more were run. In, Ga and Zn count as bonded to O, F or N within 2.65, 2.35 and 2.5 Å, and to Cl within 0.35 more. Two anions are bonded within 2.1 Å, or 2.3 with Cl. A metal's count of O leaves out an added O₂. Its bond to O is broken or made if it passes that length by 0.15 Å on both sides.", "film's_making": "The film is modelled by 6 cubic, periodic and stoichiometric cells of 150 atoms, with no surface and no hydrogen of their own. A learned potential cooled each from a melt, at 30 K/ps from 1,900 to 700 K, at no pressure. Most compositions were cooled more slowly, but those like this one then tend to crystallise. 2 more of this film's cells were dropped for beginning to crystallise. r²SCAN relaxed the cells to zero pressure, though a cube keeps a shear stress of about 1 GPa, and aged them: it put a vacancy (neutral, and +2) or a proton at each O, or a hydride beside each metal atom, relaxed, undid that and relaxed again, and kept any form that was over 0.04 eV lower with no O–O or metal–metal bond. A wider search can still find lower ones. A sputtered or ALD film isn't made so, and its structure may differ.", "known_errors": "At 14 sites of seven such defects in two compositions, r²SCAN's search was repeated with about twice the starts and paths. Two, of F and Cl in an O's place, found lower starts and hadn't ended. Of the others' 14 lowest barriers, eight stayed within 0.05 eV, and six fell, by 3 to 23%, so a lower hop is often missed. Converged again in cells four times as large, in r²SCAN at the lower cutoff, 13 barriers moved by 0.06 eV (root mean square; 4% of their mean), and one of them by about 20%. Another, which moves 26 atoms, didn't converge there. At the same structures, 94 r²SCAN barriers, none of them O₂'s, differed in VASP by 0.05 eV (root mean square; 4% of their mean), and the oxide ion's by 9%. Against the RPA at the same structures, 131 barriers of F, Cl, N₂ and the oxide ion differed by 8% in r²SCAN, 4% in HSE06, 5% in DD-PBE0 and 14% in HISS (root mean squares, over their mean of 1.3 eV). These defects' prefactors weren't tested, and nor was the harmonic approximation.", "lab_check": "We know of no measured barrier or rate that is surely this defect's, so these values are unchecked.", "cell": {"atoms": "In12 Zn60 O78", "side_Å": 12.22, "film's_density_g/cm³": 5.92}, "site": "cell 6, site 120, an O that was chosen at random, apart from its cell's others", "charges": [{"charge": "−1", "start": {"it_is": "a fluoride ion", "its_anions": [{"atom": "F", "its_metals_(and_how_many_O_each_has)": "Zn at 2.06 Å (3 O), Zn at 2.07 Å (3 O), Zn at 2.08 Å (4 O)", "Bader_charge_e": -0.81}]}, "search": "21 relaxations at neighbouring places, 25 NEBs and 26 saddles, some of which may be the same", "hops": [{"hop": "F moves to another place", "its_move_Å": 2.11, "its_metals": {"kept": "Zn2", "lost": "Zn", "gained": "Zn"}, "saddles_on_the_way": 4, "film's_change": {"furthest_move": "F by 2.11 Å", "move_over_0.5_Å": "1 F, 10 O and 7 Zn", "bonds_broken": "1 In–O and 8 Zn–O", "bonds_made": "1 In–O and 9 Zn–O"}, "saddle": {"its_unstable_mode_moves_most": "O", "its_anions": [{"atom": "F", "its_metals_(and_how_many_O_each_has)": "Zn at 1.99 Å (3 O), Zn at 2.04 Å (4 O), Zn at 2.07 Å (3 O)", "Bader_charge_e": -0.8}], "moving_O's_metals": "Zn at 1.87 Å (4 O), Zn at 1.87 Å (4 O), Zn at 1.94 Å (4 O)", "atoms_within_3.5_Å_of_the_moving_O_xyz": "O 0.00 0.00 0.00; Zn -0.35 -1.70 -0.70; Zn -0.65 1.75 0.14; Zn 1.94 0.00 0.10; F -1.17 1.17 2.02; Zn 0.40 -0.03 2.64; O 2.00 -0.91 1.88; O 2.31 -1.21 -1.34; O -2.26 -1.87 -0.23; Zn 0.26 -0.01 -2.97; Zn -2.97 -0.06 -0.57; O -0.31 1.93 -2.32; O 2.44 1.83 -0.17; O -2.60 1.89 -0.39; O -0.39 -1.90 -2.70; Zn -2.21 -1.86 1.80", "imaginary_wavenumber_cm⁻¹": 113}, "end": {"it_is": "a fluoride ion", "its_anions": [{"atom": "F", "its_metals_(and_how_many_O_each_has)": "Zn at 2.02 Å (3 O), Zn at 2.03 Å (3 O), Zn at 2.27 Å (3 O)", "Bader_charge_e": -0.8}]}, "end_over_the_start_eV": {"r²SCAN": 0.91, "HSE06": 0.9, "DD-PBE0": 0.91, "HISS": 1.0, "HSE06, relaxed": 0.91}, "barrier_eV": {"r²SCAN": 1.55, "HSE06": 1.61, "DD-PBE0": 1.61, "HISS": 1.75, "HSE06, relaxed": 1.61}, "barrier's_range_across_methods": {"eV": 0.19, "percent_of_their_mean": 12}, "repeats": [{"method": "Exact exchange with RPA correlation in our DFT code, on r²SCAN's orbitals, with a screening cutoff of 200 eV and at the same k-point and structures. The program warns of so coarse a mesh, but in one InGaZnO₄ cell a 2×2×2 one moved a level and two barriers of vacancies or H by under 0.01 eV (about 1% of a barrier).", "barrier_eV": 1.56}], "zero-point_change_eV": -0.06, "rates": {"100 °C": {"prefactor_THz": 140.0, "log10_of_the_rate_per_second": {"r²SCAN": -6.8, "HSE06": -7.5, "DD-PBE0": -7.6, "HISS": -9.4, "HSE06, relaxed": -7.6}, "range_in_decades": 2.6}, "250 °C": {"prefactor_THz": 120.0, "log10_of_the_rate_per_second": {"r²SCAN": -0.9, "HSE06": -1.4, "DD-PBE0": -1.4, "HISS": -2.7, "HSE06, relaxed": -1.4}, "range_in_decades": 1.9}, "400 °C": {"prefactor_THz": 110.0, "log10_of_the_rate_per_second": {"r²SCAN": 2.4, "HSE06": 2.0, "DD-PBE0": 2.0, "HISS": 1.0, "HSE06, relaxed": 2.0}, "range_in_decades": 1.5}}, "notes": ["Much of the cell rearranges on the way, so its barrier and prefactor may depend strongly on the cell's size."]}, {"hop": "F moves to another place", "its_move_Å": 4.86, "its_metals": {"kept": "none", "lost": "Zn3", "gained": "Zn3"}, "saddles_on_the_way": 1, "film's_change": {"furthest_move": "F by 4.86 Å", "move_over_0.5_Å": "1 F and 2 O", "bonds_broken": "1 Zn–O", "bonds_made": "1 In–O and 1 Zn–O"}, "saddle": {"its_unstable_mode_moves_most": "F", "its_anions": [{"atom": "F", "its_metals_(and_how_many_O_each_has)": "Zn at 1.98 Å (4 O), Zn at 2.16 Å (4 O), Zn at 2.31 Å (4 O)", "Bader_charge_e": -0.81}], "atoms_within_3.5_Å_of_the_moving_F_xyz": "F 0.00 0.00 0.00; Zn -0.87 -1.27 -1.25; Zn 1.60 1.16 0.86; Zn 0.67 -2.05 0.83; O 0.09 2.35 0.35; O -1.31 -2.10 0.60; O 2.13 -0.74 1.17; Zn -0.48 1.98 -1.52; Zn -1.56 1.73 1.27; O -1.80 0.35 -1.93; O 0.96 -2.27 -1.22; O 2.31 0.11 -2.15; O -3.19 0.78 0.69; Zn 1.01 -0.82 -3.16; In 3.06 -1.36 -0.80", "imaginary_wavenumber_cm⁻¹": 101}, "end": {"it_is": "a fluoride ion", "its_anions": [{"atom": "F", "its_metals_(and_how_many_O_each_has)": "Zn at 1.94 Å (3 O), Zn at 2.08 Å (4 O), Zn at 2.09 Å (3 O)", "Bader_charge_e": -0.8}]}, "end_over_the_start_eV": {"r²SCAN": 0.9, "HSE06": 0.9, "DD-PBE0": 0.89, "HISS": 0.81, "HSE06, relaxed": 0.9}, "barrier_eV": {"r²SCAN": 1.76, "HSE06": 1.83, "DD-PBE0": 1.84, "HISS": 2.05, "HSE06, relaxed": 1.83}, "barrier's_range_across_methods": {"eV": 0.3, "percent_of_their_mean": 16}, "zero-point_change_eV": -0.07, "rates": {"100 °C": {"prefactor_THz": 370.0, "log10_of_the_rate_per_second": {"r²SCAN": -9.1, "HSE06": -10.2, "DD-PBE0": -10.3, "HISS": -13.2, "HSE06, relaxed": -10.2}, "range_in_decades": 4.0}, "250 °C": {"prefactor_THz": 290.0, "log10_of_the_rate_per_second": {"r²SCAN": -2.4, "HSE06": -3.2, "DD-PBE0": -3.3, "HISS": -5.3, "HSE06, relaxed": -3.2}, "range_in_decades": 2.9}, "400 °C": {"prefactor_THz": 270.0, "log10_of_the_rate_per_second": {"r²SCAN": 1.3, "HSE06": 0.7, "DD-PBE0": 0.7, "HISS": -0.9, "HSE06, relaxed": 0.7}, "range_in_decades": 2.2}}}], "barriers_of_the_other_hops_that_were_found,_in_r²SCAN_at_the_lower_cutoff_eV": [1.8, 1.89, 1.91, 2.35, 2.52]}], "note_on_the_runs": "A run of rough relaxations has up to four, with the time of all and the steps of the longest.", "run_times": ["rough r²SCAN relaxations of a search, in our DFT code, 6 runs (151 atoms): 86 to 606 s each on 4 vCPUs (AMD EPYC).", "rough r²SCAN bands, with their saddles and descents, in our DFT code, 25 runs (151 atoms): 176 to 3,399 s each on 4 vCPUs (AMD EPYC, Intel Xeon).", "r²SCAN saddle search and single point, in our DFT code, 2 runs (151 atoms): 203 to 276 s each on 8 vCPUs (AMD EPYC, AMD EPYC 9755).", "single points in HSE06, DD-PBE0, HISS, with the search for lower states, in our DFT code, 4 runs (151 atoms): 36 to 40 s each on one H100.", "HSE06 saddle search and single point, in our DFT code, 2 runs (151 atoms): 23 to 37 s each on one H100.", "r²SCAN relaxation and single point, in our DFT code, 2 runs (151 atoms): 162 to 226 s each on 8 vCPUs (AMD EPYC 9755).", "HSE06 relaxation and single point, in our DFT code, 2 runs (151 atoms): 19 to 20 s each on one H100.", "the whole cell's rough r²SCAN force constants, by finite differences, in our DFT code, 3 runs (151 atoms): 144 to 154 s each on one H100.", "single point with r²SCAN, then the RPA, in our DFT code, 2 runs (151 atoms): 67 to 69 s each on one H100."]}